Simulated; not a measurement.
{"series": "Reactions with SiH2 in the gas: insertion, at a precursor's I", "what_changes": "the precursor, which may be a fragment of one or the product of its earlier exchanges, and may never have been made", "about": "These values are gathered from the members' own records, and the series may have further members that aren't given here. A pair of members is compared in the methods that have both. The methods disagree on it if two put it in opposite orders, each by more than any stated margin, and it's otherwise too close to tell if one is within that margin. Signs are counted likewise. A percentage is null where the mean size is within the margin. Agreement between methods doesn't show that they're right.", "quantities": [{"quantity": "the reaction's enthalpy at 298 K, in kJ/mol", "methods_and_checks": ["Single points in def2-TZVPD in PySCF, on ωB97X-D3(BJ) structures (or in a few cases ωB97X-V's) that the learned potential OrbMol-v2 proposed, with harmonic thermal terms. Each is one reaction of free molecules in the gas, which was listed by rule, and the pair may react faster in another way. Against measurements on small molecules, ωB97M-V missed three of our five marks. Its reaction enthalpies are off by 7 kJ/mol on average (8%) in 27 cases with no transition metal, which passed, and by 20 (24%) in 14 with one, which missed. Its 16 rates of abstraction are off threefold on average, which passed. Its 12 other rates are off twentyfold, and their changes between like cases by 106%, which missed. The worst are its only two of transition metals: Ti(NMe2)4 with NH3 is ten million times too slow, for no known reason, and Fe(CO)4 with H2, which changes spin, 20,000 times too fast. Its 20 activation energies are off by 7 kJ/mol (42%), which missed. In that order CCSD(T), which lacks that Ti case, is off by 6%, 16%, elevenfold, eightfold and 21%. Four more cases have no calculated rate. Nearly all the rates are of silanes and germanes, and none is of Mo, W, Ru, Rh or Ir, nor of an exchange between centres, a silylation, an addition to an oxo or a transfer of O."], "members": [{"member": "CuI + SiH2 → Cu(SiH2I)", "note": "Its own record has doubts.", "ωB97M-V": -199.1, "PW6B95-D3(BJ)": -214.6, "PBE0-D3(BJ)": -227.4, "r²SCAN-D4": -242.5}, {"member": "HfI4 + SiH2 → Hf(SiH2I)I3", "note": "Its own record has doubts.", "ωB97M-V": -140.8, "PW6B95-D3(BJ)": -157.8, "PBE0-D3(BJ)": -166.9, "r²SCAN-D4": -160.4}, {"member": "MoI4 + SiH2 → Mo(SiH2I)I3 (MoI4 as a triplet) (Mo(SiH2I)I3 as a triplet)", "note": "Its own record has doubts.", "ωB97M-V": -207.4, "PW6B95-D3(BJ)": -217.0, "PBE0-D3(BJ)": -226.1, "r²SCAN-D4": -215.6}, {"member": "MoO2I2 + SiH2 → MoO2(SiH2I)I", "note": "Its own record has doubts.", "ωB97M-V": -189.9, "PW6B95-D3(BJ)": -199.4, "PBE0-D3(BJ)": -207.7, "r²SCAN-D4": -198.0}, {"member": "NbI5 + SiH2 → Nb(SiH2I)I4", "note": "Its own record has doubts.", "ωB97M-V": -247.2, "PW6B95-D3(BJ)": -255.7, "PBE0-D3(BJ)": -260.4, "r²SCAN-D4": -244.2}, {"member": "SiH2I2 + SiH2 → SiH2ISiH2I", "note": "Its own record has doubts.", "ωB97M-V": -226.0, "PW6B95-D3(BJ)": -240.9, "PBE0-D3(BJ)": -255.6, "r²SCAN-D4": -258.1}, {"member": "TaI5 + SiH2 → Ta(SiH2I)I4", "note": "Its own record has doubts.", "ωB97M-V": -227.9, "PW6B95-D3(BJ)": -241.5, "PBE0-D3(BJ)": -246.1, "r²SCAN-D4": -233.1}, {"member": "TiI4 + SiH2 → Ti(SiH2I)I3", "note": "Its own record has doubts.", "ωB97M-V": -168.0, "PBE0-D3(BJ)": -178.4, "r²SCAN-D4": -165.6}], "agreement": {"margin": 4.0, "all methods": {"on_each_member's_sign": {"agree": 8, "disagree": 0}, "on_each_pair's_order": {"agree": 23, "disagree": 3, "too_close_to_tell": 2}}, "PBE0-D3(BJ) against ωB97M-V": {"on_each_member's_sign": {"agree": 8, "disagree": 0}, "on_each_pair's_order": {"agree": 26, "disagree": 0, "too_close_to_tell": 2}, "mean_difference": -20.3, "mean_absolute_difference_as_percent_of_the_mean_size": 10.1, "mean_absolute_difference_in_changes_between_members_as_percent_of_their_mean_size": 20.3}, "r²SCAN-D4 against ωB97M-V": {"on_each_member's_sign": {"agree": 8, "disagree": 0}, "on_each_pair's_order": {"agree": 23, "disagree": 3, "too_close_to_tell": 2}, "mean_difference": -13.9, "mean_absolute_difference_as_percent_of_the_mean_size": 7.6, "mean_absolute_difference_in_changes_between_members_as_percent_of_their_mean_size": 46.6}, "PW6B95-D3(BJ) against ωB97M-V": {"on_each_member's_sign": {"agree": 7, "disagree": 0}, "on_each_pair's_order": {"agree": 19, "disagree": 0, "too_close_to_tell": 2}, "mean_difference": -12.7, "mean_absolute_difference_as_percent_of_the_mean_size": 6.2, "mean_absolute_difference_in_changes_between_members_as_percent_of_their_mean_size": 10.1}}}]}